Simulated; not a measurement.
{"subject": "Segregation of Al to the Σ7 (111) twist boundary of Cu (fcc)", "series": ["Guests at the Σ7 (111) twist boundary of Cu (fcc), in which the guest changes", "Al at the grain boundaries of Cu (fcc), in which the boundary changes", "Al at the Σ7 (111) twist boundary of fcc metals, in which the host changes"], "method": "Plane-wave PAW r²SCAN, at a cutoff of 450 eV, with no spin–orbit coupling, zero-point energy or entropy. The periodic cell has 273 sites and one guest for every 1.16 nm² of the boundary, 11.6 Å from its images. Its size is fixed, and its second boundary, whose atoms are held, is 14.6 Å away. The learned potential PET-MAD proposed forms at the boundary from 43 starts. r²SCAN relaxed 16 of those forms, mostly the likeliest to be lowest. The perfect crystal, in a cell of 108 sites, was searched likewise. The starts had the guest both on sites and in holes, and an atom that it replaces goes to the perfect crystal. The boundary has more symmetry than the whole cell, so some of the forms that were relaxed may be near copies. Only the lowest of any that match is listed. A guest beside a vacancy wasn't tried, and a large one may lie lower there. Relaxations ran to 0.015 eV/Å, looser than the program's default, on 4 k-points with a Gaussian smearing of 0.25 eV. Each energy is a single point on 20 k-points, at a smearing of 0.15 eV, with a search for lower electronic states, extrapolated to no smearing. In those the program solves a few k-points and interpolates to the rest, which isn't its default, and the search's trials take a coarser mesh. The other cells' meshes are about as dense. The other methods are such single points on r²SCAN's lowest structures, scaled to their own volume of Cu: PBEsol (360 eV, lengths × 0.9964) and RPBE (360 eV, lengths × 1.0269). Neighbours are an element's atoms up to 1.25 times as far as its nearest. A segregation energy is a form's energy less that of the guest's lowest form in the perfect crystal, so a negative one means that the boundary binds it. Whether the guest would dissolve or precipitate isn't tested.", "known_errors": "In our tests on 14 cases in metals, twice the area moved the lowest segregation energy by 0.04 eV on average (6% of the mean size, and at most 0.20 eV), and the change in the work of separation by 0.05 eV on average (5% of the mean size, and at most 0.39 eV). Harder searches on other potentials found a form over 0.05 eV lower, in the bulk or at the boundary, in none of 40 random cases, and on the faces in 1 of 40.", "lab_check": "This sort missed its lab check, of segregation energies in metals. Differences between guests' enthalpies in one metal were off by 0.43 eV, or 139% of their measured size. The median of three of our higher-energy boundaries stood for a polycrystal. Ours is the lowest site's energy at 0 K, while a measurement is made hot, and averages over many sites.", "clean_boundary": {"method": "r²SCAN", "crystal": "fcc", "sigma": 7, "disorientation_deg": 38.21, "energy_J_m2": 0.41, "excess_volume_A": 0.11, "work_of_separation_J_m2": 2.73, "roomiest_hole_radius_A": 1.83, "roomiest_hole_radius_in_the_bulk_A": 1.79, "repeat_in_coincidence_cells": 1, "found_by": "A search of 3,445 trials on interatomic potentials, ranked by the learned PET-MAD, varied the grains' slide, the boundary's number of atoms and its repeat, at the crystal's composition. r²SCAN relaxed the lowest candidates, and this is the lowest of those that ended soundly, or the simplest that ties with it. Another form lies within 3% of its energy."}, "in_the_perfect_crystal": [{"form": "in place of Cu", "r²SCAN": {"site_without_the_guest": {"neighbours": "12 Cu at a mean 2.53 Å", "Voronoi_volume_A3": 11.4}, "guest_to_neighbours_A": {"Cu": [2.54, 2.54, 2.54, 2.54, 2.54, 2.54, 2.54, 2.54, 2.54, 2.54, 2.55, 2.55]}, "guest_Voronoi_volume_A3": 11.7, "largest_move_of_the_host_A": 0.02, "guest_Bader_charge_e": 1.75}}], "at_the_boundary": [{"form": "in place of Cu, 1.0 Å from the plane", "r²SCAN": {"site_without_the_guest": {"neighbours": "12 Cu at a mean 2.54 Å", "Voronoi_volume_A3": 11.5}, "guest_to_neighbours_A": {"Cu": [2.5, 2.52, 2.52, 2.53, 2.57, 2.57, 2.57, 2.57, 2.58, 2.58, 2.59, 2.59]}, "guest_Voronoi_volume_A3": 11.8, "largest_move_of_the_host_A": 0.05, "guest_Bader_charge_e": 1.7, "segregation_energy_eV": -0.08}}, {"form": "in place of Cu, 1.1 Å from the plane", "r²SCAN": {"site_without_the_guest": {"neighbours": "12 Cu at a mean 2.55 Å", "Voronoi_volume_A3": 11.7}, "guest_to_neighbours_A": {"Cu": [2.48, 2.49, 2.51, 2.51, 2.52, 2.56, 2.57, 2.57, 2.58, 2.59, 2.6, 2.84]}, "guest_Voronoi_volume_A3": 11.9, "largest_move_of_the_host_A": 0.05, "guest_Bader_charge_e": 1.71, "segregation_energy_eV": -0.08}}, {"form": "in place of Cu, 1.1 Å from the plane", "r²SCAN": {"site_without_the_guest": {"neighbours": "12 Cu at a mean 2.56 Å", "Voronoi_volume_A3": 11.7}, "guest_to_neighbours_A": {"Cu": [2.45, 2.49, 2.49, 2.51, 2.54, 2.55, 2.56, 2.57, 2.58, 2.6, 2.62, 2.97]}, "guest_Voronoi_volume_A3": 11.9, "largest_move_of_the_host_A": 0.06, "guest_Bader_charge_e": 1.72, "segregation_energy_eV": -0.07}}, {"form": "in place of Cu, 1.1 Å from the plane", "r²SCAN": {"site_without_the_guest": {"neighbours": "12 Cu at a mean 2.55 Å", "Voronoi_volume_A3": 11.7}, "guest_to_neighbours_A": {"Cu": [2.48, 2.48, 2.5, 2.51, 2.52, 2.56, 2.57, 2.57, 2.58, 2.6, 2.6, 2.89]}, "guest_Voronoi_volume_A3": 11.9, "largest_move_of_the_host_A": 0.06, "guest_Bader_charge_e": 1.72, "segregation_energy_eV": -0.07}}, {"form": "in place of Cu, 1.1 Å from the plane (the roomiest site)", "r²SCAN": {"site_without_the_guest": {"neighbours": "10 Cu at a mean 2.51 Å", "Voronoi_volume_A3": 11.9}, "guest_to_neighbours_A": {"Cu": [2.37, 2.49, 2.51, 2.52, 2.53, 2.56, 2.57, 2.58, 2.59, 2.61, 2.9]}, "guest_Voronoi_volume_A3": 12.2, "largest_move_of_the_host_A": 0.07, "guest_Bader_charge_e": 1.67, "segregation_energy_eV": -0.01}}, {"form": "in place of Cu, 3.1 Å from the plane (the tightest site)", "r²SCAN": {"site_without_the_guest": {"neighbours": "12 Cu at a mean 2.53 Å", "Voronoi_volume_A3": 11.4}, "guest_to_neighbours_A": {"Cu": [2.53, 2.54, 2.54, 2.54, 2.54, 2.54, 2.54, 2.54, 2.55, 2.55, 2.55, 2.55]}, "guest_Voronoi_volume_A3": 11.6, "largest_move_of_the_host_A": 0.04, "guest_Bader_charge_e": 1.76, "segregation_energy_eV": 0.01}}], "lowest_form": {"segregation_energy_eV": {"r²SCAN": -0.08, "PBEsol": -0.08, "RPBE": -0.05}, "agreement": "In r²SCAN and PBEsol the boundary binds the guest. In RPBE the value is within 0.05 eV of zero. They span 0.03 eV, or 38% of the largest."}, "cohesion": {"method": "The cell is parted at the weakest cut that was found for the clean boundary (others may be as weak) by 13 Å of vacuum, with a dipole correction, and relaxed. The change in the work of separation is the guest's energy on the faces less that in its lowest form at the boundary (Rice and Wang's measure), so a positive one strengthens it and a negative one embrittles it. This is ideal brittle parting, with no plasticity, and it matters only as far as the guest gathers there. r²SCAN relaxed 2 of the potential's forms on the faces.", "lab_check": "This sort passed its lab check, of the sign of a guest's effect on cohesion in metals. Most of those measurements are loose, and the size of the change is unchecked.", "with_the_guest_in_its_lowest_form_on_or_just_under_either_face": {"form": "in place of Cu, 0.1 Å beyond the outermost plane of a face", "r²SCAN": {"site_without_the_guest": {"neighbours": "9 Cu at a mean 2.52 Å"}, "guest_to_neighbours_A": {"Cu": [2.54, 2.54, 2.54, 2.54, 2.54, 2.54, 2.63, 2.64, 2.64]}, "largest_move_of_the_host_A": 0.04, "guest_Bader_charge_e": 1.36, "change_in_work_function_eV": 0.01, "segregation_energy_eV": -0.19}, "change_in_work_of_separation_eV_per_guest": {"r²SCAN": -0.11, "PBEsol": -0.11, "RPBE": 0.02}, "at_this_coverage": {"r²SCAN": {"J_m2": -0.02, "percent_of_the_clean_work": -0.6}}, "agreement": "In r²SCAN and PBEsol it lowers the work of separation of the boundary. In RPBE the value is within 0.05 eV of zero. They span 0.13 eV, or 118% of the largest."}, "with_the_guest_left_where_that_cut_finds_it": "the same form"}, "structure": {"about": "The lowest form at the boundary, relaxed in r²SCAN, in Å, from the guest outwards. The boundary is normal to z.", "cell": [[10.034, 5.793, 0.0], [-10.034, 5.793, 0.0], [0.919, 1.847, 27.057]], "atoms": "Al 0.00 0.00 0.00; Cu -0.42 2.46 -0.09; Cu 0.46 -1.28 2.12; Cu -1.93 -1.62 -0.11; Cu 2.37 -0.90 -0.09; Cu 0.50 -2.52 -0.03; Cu 1.94 1.69 -0.04; Cu -0.97 1.09 -2.12; Cu 1.44 0.28 -2.12; Cu -0.46 -1.39 -2.12; Cu -2.45 0.82 -0.04; Cu -1.44 0.34 2.12; Cu 0.89 1.20 2.11; Cu 0.97 2.76 -2.14; Cu 2.89 -0.42 2.15; Cu -2.88 -0.55 -2.14; Cu 1.92 -2.23 -2.13; Cu -1.95 -2.17 2.17; Cu -1.03 2.90 2.15; Cu -0.02 0.09 4.19; Cu 2.31 -2.90 2.14; Cu -0.03 -3.78 2.08; Cu 4.25 0.82 -0.04; Cu -2.84 3.28 -0.04; Cu -1.41 -4.12 -0.04; Cu -3.80 -0.41 2.15; Cu -1.43 3.57 -2.14; Cu 3.32 2.02 2.08; Cu -3.35 1.93 -2.12; Cu 3.82 -0.55 -2.14; Cu 0.00 -3.87 -2.12; Cu 3.35 1.93 -2.12; Cu -2.38 -3.04 -2.14; Cu 0.96 -1.10 -4.19; Cu 0.48 1.38 -4.19; Cu -1.43 -0.28 -4.19; Cu 1.44 4.20 -0.11; Cu -4.35 -0.89 -0.09; Cu 1.40 3.62 2.17; Cu -3.37 2.02 2.08; Cu 2.93 -3.36 -0.08; Cu -0.49 -2.39 4.19; Cu 1.89 -1.54 4.20; Cu 2.36 0.94 4.18; Cu -2.41 -0.74 4.20; Cu -1.94 1.75 4.18; Cu 0.44 2.58 4.20; Cu -1.00 4.92 -0.09; Cu -4.76 1.67 -0.04; Cu -3.77 -3.36 -0.09; Cu 0.91 -4.97 -0.04; Cu 4.79 -1.60 -0.11; Cu 3.84 3.28 -0.03; Cu -1.91 2.20 -4.19; Cu -0.95 -2.76 -4.19; Cu 2.87 0.56 -4.19; Cu 4.74 -2.17 2.17; Cu -4.38 -2.89 2.14; Cu 5.26 0.33 2.10; Cu -5.26 0.28 -2.11; Cu -4.77 -2.22 -2.13; Cu 0.47 5.24 -2.14; Cu 4.31 -3.03 -2.13; Cu -3.82 0.56 -4.19; Cu 1.43 -3.59 -4.19; Cu -3.34 -1.93 -4.19; Cu 2.40 3.04 -4.19; Cu 3.35 -1.93 -4.19; Cu 0.00 3.86 -4.19; Cu -0.45 5.37 2.15; Cu 1.40 -4.05 4.17; Cu -2.91 -3.22 4.20; Cu 4.28 -0.73 4.20; Cu -4.33 0.94 4.17; Cu 2.85 3.40 4.18; Cu -1.46 4.25 4.19; Cu 5.73 1.09 -2.12; Cu 0.00 0.00 -6.25; Cu -5.81 1.19 2.09; Cu 1.41 -0.17 6.25; Cu -0.98 -1.01 6.26; Cu -0.51 1.48 6.26; Cu -0.99 -4.85 4.17; Cu 3.78 -3.22 4.20; Cu 4.75 1.74 4.17; Cu -4.80 -1.54 4.19; Cu -3.83 3.41 4.18; Cu 0.94 5.06 4.20; Cu -6.22 -1.27 2.10; Cu 6.69 0.00 -0.02; Cu -6.69 0.00 -0.01; Cu 6.23 -1.38 -2.12; Cu -0.48 -5.24 -4.19; Cu -2.87 -4.41 -4.19; Cu -4.30 3.04 -4.19; Cu 4.78 2.20 -4.19; Cu 5.26 -0.28 -4.19; Cu 0.48 -2.48 -6.25; Cu -2.39 0.83 -6.25; Cu -0.48 2.48 -6.25; Cu -1.91 -1.65 -6.25; Cu 2.39 -0.82 -6.25; Cu 1.91 1.66 -6.25; Cu 0.94 -2.66 6.25; Cu -2.89 0.65 6.25; Cu 1.89 2.31 6.25; Cu -5.73 -1.10 -4.18; Cu -1.46 -3.48 6.25; Cu 3.32 -1.83 6.26; Cu -3.37 -1.83 6.25; Cu 3.80 0.65 6.25; Cu -2.41 3.14 6.25; Cu -0.03 3.96 6.26; Cu 7.16 -1.27 2.09; Cu -7.15 -1.38 -2.11; Cu -6.21 1.38 -4.18; Cu -4.30 -0.82 -6.25; Cu 2.87 -3.31 -6.25; Cu -2.86 3.31 -6.25; Cu -1.43 -4.13 -6.25; Cu 1.44 4.14 -6.25; Cu 4.30 0.83 -6.25; Cu 6.66 0.09 4.18; Cu -6.71 0.09 4.18; Cu 7.57 1.20 2.09; Cu -7.65 1.08 -2.11; Cu 0.96 -4.96 -6.25; Cu -3.82 -3.31 -6.25; Cu -4.78 1.66 -6.25; Cu 4.78 -1.65 -6.25; Cu 0.45 -5.14 6.24; Cu -5.28 -0.17 6.25; Cu 4.28 3.13 6.24; Cu -4.80 2.31 6.25; Cu 2.37 4.79 6.25; Cu 8.12 0.28 -2.12; Cu -8.12 0.34 2.10; Cu 0.45 -1.27 8.32; Cu -0.48 -1.38 -8.31; Cu -0.95 1.11 -8.31; Cu 1.44 0.28 -8.32; Cu 0.93 1.21 8.32; Cu -1.46 0.38 8.32; Cu 5.71 -1.00 6.25; Cu 7.65 -1.10 -4.19; Cu 2.84 -0.45 8.31; Cu -1.94 -2.11 8.32; Cu 1.92 -2.20 -8.31; Cu -2.86 -0.54 -8.31; Cu 0.96 2.76 -8.32; Cu -0.98 2.86 8.32; Cu 6.18 1.48 6.25; Cu -0.02 -3.75 8.31; Cu 2.37 -2.93 8.32; Cu -8.12 -0.28 -4.18; Cu -6.21 -2.48 -6.25; Cu -6.69 0.00 -6.25; Cu 6.69 0.00 -6.25; Cu 0.00 -3.85 -8.31; Cu -1.43 3.59 -8.31; Cu -3.85 -0.45 8.31; Cu -3.34 1.94 -8.31; Cu -2.39 -3.03 -8.32; Cu 3.83 -0.54 -8.31; Cu 3.35 1.94 -8.31; Cu 3.32 2.04 8.31; Cu -3.37 2.04 8.31; Cu 1.41 3.69 8.32; Cu -7.20 1.48 6.25; Cu 4.75 -2.11 8.32; Cu -4.77 -2.20 -8.31; Cu 5.23 0.38 8.32; Cu -5.25 0.28 -8.31; Cu 2.40 -4.69 -8.31; Cu 4.30 -3.03 -8.32; Cu -0.50 5.35 8.31; Cu -2.89 4.52 8.31; Cu 5.74 1.11 -8.31; Cu -5.76 1.21 8.31; Cu 8.10 -0.17 6.25; Cu -0.04 0.11 10.39; Cu 0.95 -1.10 -10.36; Cu 6.21 -1.38 -8.31; Cu -6.24 -1.27 8.31; Cu -1.43 -0.27 -10.38; Cu 5.71 2.86 8.32; Cu 0.49 1.38 -10.39; Cu 1.88 -1.54 10.37; Cu -0.50 -2.37 10.38; Cu -2.42 -0.73 10.37; Cu 2.38 0.94 10.37; Cu 0.46 2.58 10.39; Cu -1.93 1.77 10.39; Cu -1.90 2.21 -10.36; Cu -0.97 -2.75 -10.38; Cu 2.88 0.58 -10.39; Cu 9.08 -0.82 -6.25; Cu -3.34 -1.91 -10.37; Cu 3.35 -1.91 -10.37; Cu 1.45 -3.58 -10.36; Cu -7.17 -1.37 -8.31; Cu 0.00 3.89 -10.37; Cu 2.38 3.04 -10.38; Cu -3.81 0.58 -10.39; Cu 1.42 -4.02 10.39; Cu 4.27 -0.73 10.37; Cu -4.31 0.94 10.36; Cu 2.84 3.42 10.38; Cu -1.47 4.25 10.37; Cu 7.62 1.21 8.32; Cu -4.81 -1.54 10.37; Cu 4.76 1.77 10.39; Cu 0.93 5.06 10.37; Cu -3.85 3.42 10.38; Cu -0.47 -5.22 -10.39; Cu 8.13 0.28 -8.32; Cu 5.26 -0.27 -10.38; Cu -2.86 -4.41 -10.39; Cu -8.15 0.38 8.32; Cu -5.74 -1.10 -10.36; Cu -5.24 -3.58 -10.36; Cu 5.72 -2.75 -10.38; Cu -6.20 1.38 -10.39; Cu 6.65 0.11 10.38; Cu -6.73 0.11 10.38; Cu -6.23 2.58 10.39; Cu -0.02 -0.01 -12.46; Cu 1.42 -0.10 12.39; Cu -0.99 -1.01 12.47; Cu -0.50 1.50 12.49; Cu 2.33 -0.78 -12.41; Cu 0.48 -2.53 -12.39; Cu -9.55 -0.54 -8.31; Cu -0.43 2.55 -12.41; Cu -2.34 0.84 -12.46; Cu -1.93 -1.62 -12.46; Cu 1.91 1.66 -12.48; Cu -2.84 0.61 12.42; Cu 0.91 -2.61 12.46; Cu 1.94 2.32 12.47; Cu 7.15 2.58 10.39; Cu 7.64 -1.10 -10.36; Cu 3.26 -1.86 12.41; Cu -3.42 -1.86 12.41; Cu 3.85 0.61 12.42; Cu -1.41 -3.47 12.47; Cu -0.08 3.94 12.41; Cu -2.44 3.18 12.46; Cu -2.86 3.26 -12.39; Cu 2.92 -3.25 -12.41; Cu -4.36 -0.78 -12.41; Cu -8.12 -0.27 -10.38; Cu 4.35 0.84 -12.46; Cu -1.43 -4.13 -12.48; Cu -3.77 -3.25 -12.41; Cu 4.76 -1.62 -12.46; Cu 1.00 -4.95 -12.46; Cu -4.78 1.66 -12.48; Cu -5.27 -0.10 12.39; Cu -4.75 2.32 12.47; Cu 4.25 3.18 12.46; Cu 2.35 4.78 12.47; Cu 5.70 -1.01 12.47; Cu 9.07 0.94 10.37; Cu 0.51 6.41 12.42; Cu 6.19 1.50 12.49; Cu -6.21 -2.53 -12.39; Cu 6.67 -0.01 -12.46; Cu -6.71 -0.01 -12.46; Cu -7.19 1.50 12.49; Cu 8.11 -0.10 12.39; Cu -8.62 -1.62 -12.46; Cu 9.02 -0.78 -12.41"}, "run_times": ["relaxations with the learned potential PET-MAD, which propose the guest's sites, 3 runs (108 to 273 atoms): 100 to 409 s each on 16 vCPUs (AMD EPYC, Intel Xeon).", "r²SCAN relaxation, 4 runs (108 to 109 atoms): 95 to 259 s each on 8 vCPUs (AMD EPYC).", "r²SCAN single point, with a search for lower electronic states, in the DFT code (108 atoms): 354 s on 16 vCPUs (AMD EPYC).", "r²SCAN single point, with a search for lower electronic states, in the DFT code, 11 runs (108 to 273 atoms): 31 to 145 s each on one H200.", "PBEsol stresses of the perfect crystal, for its lattice, in the DFT code (1 atoms): 4 s on 16 vCPUs (AMD EPYC).", "PBEsol single point, with a search for lower electronic states, in the DFT code, 2 runs (108 atoms): 319 to 424 s each on 8 vCPUs (AMD EPYC).", "RPBE stresses of the perfect crystal, for its lattice, in the DFT code (1 atoms): 5 s on 16 vCPUs (AMD EPYC).", "RPBE single point, with a search for lower electronic states, in the DFT code, 2 runs (108 atoms): 466 to 614 s each on 8 vCPUs (AMD EPYC).", "r²SCAN relaxation, 9 runs (273 atoms): 151 to 374 s each on 32 vCPUs (AMD EPYC, Intel Xeon).", "r²SCAN relaxation, 13 runs (273 atoms): 13 to 23 s each on one H200.", "r²SCAN single point, with a search for lower electronic states, in the DFT code (273 atoms): 1,447 s on 32 vCPUs (Intel Xeon).", "PBEsol single point, with a search for lower electronic states, in the DFT code, 4 runs (273 atoms): 43 to 69 s each on one H200.", "RPBE single point, with a search for lower electronic states, in the DFT code, 4 runs (273 atoms): 49 to 71 s each on one H200."]}